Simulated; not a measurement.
{"film": "amorphous Ga–Zn oxide (Ga:Zn = 1:1)", "defect": "an added H₂ molecule", "series": "H₂ molecules in amorphous Ga–Zn oxide (Ga:Zn = 1:1), from site to site", "method": "Plane-wave PAW DFT in our DFT code, at the one k-point (¼, ¼, ¼) and at the film's own fixed lattice. r²SCAN found the structures, with the middle of a smooth cutoff at 330 eV in the searches and then at 540 eV. HSE06, DD-PBE0 and HISS are single points at those structures, at 510 eV. DD-PBE0 has 1/ε∞ = 0.306 of exact exchange, by the film's calculated ε∞, and HISS is a double range-separated hybrid. An even number of electrons was relaxed without spin, and then tested for a lower magnetic state in r²SCAN, but in the hybrids only at saddles with a narrow gap. \"HSE06, relaxed\" is no single point, but has each structure converged again in HSE06. At each charge DFT relaxed starting structures about the site, and for a full shell that stayed there a learned potential proposed more. The lowest form at the site was taken, which needn't be the lowest in the cell. Where hops were searched, it then settled, step by step, into any lower minimum that it reaches with its electrons kept, either over less than 0.2 eV or, if that minimum is no hop away, by a way no higher than its lowest hop. Values are for the settled form unless they say otherwise. Only intact H₂ was searched, and a split pair may lie lower. Its turning is treated as a harmonic vibration, which is crude in a wide void. A hop moves an O or H by over 1.5 Å to another site, or changes what an H is bonded to. It keeps any trapped electrons at every minimum and saddle on its way, and in r²SCAN has a barrier back of at least 0.15 eV. Its barrier is r²SCAN's highest saddle over the start, with no zero-point energy or correction for images. Where it has several, those within 0.1 eV of that one were tested too, and some lower ones, as where its prefactor is large. Its rate adds the waiting time over any of them that lengthens the wait by a quarter or more in some method. An untested one may still be the slowest. A rate is along that one way, and counts no time in any minimum but the start. A hop's end may fall further. A single hop may be undone, so these aren't the activation energies of diffusion. Climbing-image nudged elastic bands (NEBs) ran towards the likeliest neighbouring minima. A saddle was sought at each hump, and any that converged was relaxed down both sides, until saddles, or NEBs with no hump, joined the two ends, or a few rounds had run. The lowest hops found are given, with each sort of end in turn. Rates are from harmonic transition-state theory with quantum modes and no thermal expansion, times Skodje and Truhlar's tunnelling factor for a parabolic barrier. A prefactor is one saddle's rate divided by exp(−barrier/kT), so it includes the zero-point energy, which the barrier leaves out. Every method's rate has r²SCAN's prefactor, in which any other mode within 15 cm⁻¹ of zero counts as 15. The modes are the whole cell's, at the lower cutoff. Structures and charges are r²SCAN's. In, Ga and Zn count as bonded to O within 2.65, 2.35 and 2.5 Å, and to H within 2.45, 2.2 and 2.25. A bond to O is broken or made if it passes that by 0.15 Å on both sides. Coordinates are in Å from the O, the vacant site, the H or the middle of two H.", "film's_making": "The film is modelled by 8 cubic, periodic and stoichiometric cells of 162 atoms, with no surface and no hydrogen of their own. A learned potential cooled each from a melt, at 10 K/ps from 1,900 to 700 K, at no pressure. r²SCAN relaxed the cells to zero pressure, though a cube keeps a shear stress of about 1 GPa, and aged them: it put a vacancy (neutral, and +2) or a proton at each O, or a hydride beside each metal atom, relaxed, undid that and relaxed again, and kept any form that was over 0.04 eV lower with no O–O or metal–metal bond. A wider search can still find lower ones. A sputtered or ALD film isn't made so, and its structure may differ.", "known_errors": "At 34 sites r²SCAN's search was repeated with twice the effort and another seed. Of their 50 lowest barriers, 37 stayed within 0.05 eV. The rest moved by a median of 24%, and three several-fold, mostly as the defect began in another form. At the full cutoff and with opposite finite differences, 12 hops' r²SCAN prefactors moved by 0.08 of a decade (root mean square; 20%), but the harmonic approximation itself wasn't tested. Converged again in cells eight times as large, in r²SCAN at the lower cutoff, 61 barriers moved by 0.10 eV (root mean square; 12% of their mean), and most where the defect rearranges the film widely. Nine more had saddles whose filled level lay over r²SCAN's conduction edge or within 0.3 eV of it, and at least four of those ionised. Even with their electrons kept at the defect, the nine fell by 25% on average (17% in HSE06 at those structures), and two by over 75%. At the same structures, 31 r²SCAN barriers differed in VASP by 0.05 eV (root mean square; 6%). Against the RPA at the same structures, 36 barriers of defects with H were on average 12% lower in r²SCAN, and 7 to 8% in HSE06 and DD-PBE0, while HISS's scattered by 12%. For 24 of bare vacancies, the root mean square difference was 5% in HSE06 and DD-PBE0, 10% in r²SCAN and 14% in HISS.", "lab_check": "We found no measured barrier or rate that is known to be this defect's, so these values are unchecked. Models of films' anneals and transistors' drift that were built on like calculations have missed their tests against measurements.", "cell": {"atoms": "Ga36 Zn36 O90", "side_Å": 12.69, "film's_density_g/cm³": 5.17}, "site": "cell 7, site 116, an O that was chosen beside its cell's widest void", "charges": [{"charge": "0", "start": {"hydrogen_is": "H₂", "hydrogen": [{"nearest_O_Å": 2.47, "other_H_Å": 0.748, "Bader_charge_e": -0.01}, {"nearest_O_Å": 2.546, "other_H_Å": 0.748, "Bader_charge_e": 0.01}]}, "search": "33 relaxations at neighbouring places, 26 NEBs and 23 saddles", "hops": [{"hop": "from H₂ to one H on metal and a hydroxyl", "saddles_on_the_way": 1, "H_moves_Å": [2.33, 1.47], "film's_change": {"furthest_move": "O by 0.56 Å", "move_over_0.5_Å": "1 O", "bonds_broken": "1 Zn–O"}, "saddle": {"its_unstable_mode_moves_most": "H", "hydrogen": [{"nearest_O_Å": 1.453, "its_metals": "Zn at 1.90 Å (3 O)", "other_H_Å": 0.889, "Bader_charge_e": 0.29}, {"nearest_O_Å": 2.339, "its_metals": "Zn at 1.78 Å (3 O)", "other_H_Å": 0.889, "Bader_charge_e": -0.29}], "atoms_within_3.5_Å_of_the_moving_H_xyz": "H 0.00 0.00 0.00; H -0.10 -0.70 0.53; O 0.30 1.09 -0.92; Zn 1.67 -0.81 0.41; Zn 0.32 -0.24 -2.41; Zn -1.00 2.36 -0.21; O 2.16 1.02 1.22; O 2.02 -1.06 -1.49; Zn 2.08 1.68 -0.71; O -1.71 -0.21 -2.25; O -0.70 2.17 1.71; Ga 0.90 1.71 2.38", "imaginary_wavenumber_cm⁻¹": 606}, "end": {"hydrogen_is": "one H on metal and a hydroxyl", "hydrogen": [{"nearest_O_Å": 0.988, "next_O_Å": 2.63, "between_those_O_Å": 2.71, "nearest_O's_metals": "Zn at 1.96 Å (4 O), Zn at 2.03 Å (4 O), Zn at 2.14 Å (5 O)", "other_H_Å": 1.595, "Bader_charge_e": 0.55}, {"nearest_O_Å": 2.563, "its_metals": "Zn at 1.57 Å (3 O)", "other_H_Å": 1.595, "Bader_charge_e": -0.4}]}, "end_over_the_start_eV": {"r²SCAN": -0.22, "HSE06": -0.29, "DD-PBE0": -0.32, "HISS": -0.35, "HSE06, relaxed": -0.29}, "barrier_eV": {"r²SCAN": 0.34, "HSE06": 0.33, "DD-PBE0": 0.32, "HISS": 0.33, "HSE06, relaxed": 0.33}, "barrier's_range_across_methods": {"eV": 0.01, "percent_of_their_mean": 4}, "zero-point_change_eV": 0.05, "rates": {"100 °C": {"prefactor_THz": 0.25, "log10_of_the_rate_per_second": {"r²SCAN": 6.8, "HSE06": 6.9, "DD-PBE0": 7.0, "HISS": 7.0, "HSE06, relaxed": 6.9}, "range_in_decades": 0.2, "H's_rate_over_D's": 1.7}, "250 °C": {"prefactor_THz": 0.21, "log10_of_the_rate_per_second": {"r²SCAN": 8.1, "HSE06": 8.1, "DD-PBE0": 8.2, "HISS": 8.2, "HSE06, relaxed": 8.1}, "range_in_decades": 0.1, "H's_rate_over_D's": 1.8}, "400 °C": {"prefactor_THz": 0.17, "log10_of_the_rate_per_second": {"r²SCAN": 8.7, "HSE06": 8.8, "DD-PBE0": 8.8, "HISS": 8.8, "HSE06, relaxed": 8.8}, "range_in_decades": 0.1, "H's_rate_over_D's": 1.8}}}, {"hop": "from H₂ to one H on metal and a hydroxyl", "saddles_on_the_way": 1, "H_moves_Å": [2.78, 1.74], "film's_change": {"furthest_move": "O by 0.64 Å", "move_over_0.5_Å": "1 O", "bonds_broken": "1 Zn–O"}, "saddle": {"its_unstable_mode_moves_most": "H", "hydrogen": [{"nearest_O_Å": 1.247, "next_O_Å": 2.56, "between_those_O_Å": 2.92, "nearest_O's_metals": "Ga at 1.86 Å (4 O), Zn at 1.96 Å (4 O), Zn at 2.09 Å (4 O)", "other_H_Å": 1.025, "Bader_charge_e": 0.42}, {"nearest_O_Å": 2.265, "its_metals": "Zn at 1.73 Å (4 O)", "other_H_Å": 1.025, "Bader_charge_e": -0.39}], "atoms_within_3.5_Å_of_the_moving_H_xyz": "H 0.00 0.00 0.00; H 0.29 -0.94 -0.28; O -0.16 1.19 0.35; Ga 1.54 1.22 1.13; Zn 1.87 -1.10 -0.96; Zn -0.35 1.79 -1.64; O 1.02 0.63 -2.27; O 1.12 0.05 2.51; O 2.77 0.64 -0.07; Zn -1.29 1.75 1.84; Ga -0.30 -1.15 2.80; O 0.06 -2.55 1.69; O -1.84 -0.13 2.73; O -3.17 -0.89 0.05; O -2.28 1.58 -1.79", "imaginary_wavenumber_cm⁻¹": 925}, "end": {"hydrogen_is": "one H on metal and a hydroxyl", "hydrogen": [{"nearest_O_Å": 0.986, "next_O_Å": 2.85, "between_those_O_Å": 3.07, "nearest_O's_metals": "Ga at 1.90 Å (4 O), Zn at 2.00 Å (4 O), Zn at 2.26 Å (4 O)", "other_H_Å": 1.803, "Bader_charge_e": 0.59}, {"nearest_O_Å": 2.668, "its_metals": "Zn at 1.58 Å (3 O)", "other_H_Å": 1.803, "Bader_charge_e": -0.42}]}, "end_over_the_start_eV": {"r²SCAN": 0.64, "HSE06": 0.61, "DD-PBE0": 0.57, "HISS": 0.55, "HSE06, relaxed": 0.6}, "barrier_eV": {"r²SCAN": 0.86, "HSE06": 0.86, "DD-PBE0": 0.86, "HISS": 0.91, "HSE06, relaxed": 0.86}, "barrier's_range_across_methods": {"eV": 0.05, "percent_of_their_mean": 6}, "zero-point_change_eV": 0.01, "rates": {"100 °C": {"prefactor_THz": 1.1, "log10_of_the_rate_per_second": {"r²SCAN": 0.4, "HSE06": 0.4, "DD-PBE0": 0.3, "HISS": -0.3, "HSE06, relaxed": 0.3}, "range_in_decades": 0.7, "H's_rate_over_D's": 2.9}, "250 °C": {"prefactor_THz": 0.52, "log10_of_the_rate_per_second": {"r²SCAN": 3.4, "HSE06": 3.4, "DD-PBE0": 3.4, "HISS": 3.0, "HSE06, relaxed": 3.4}, "range_in_decades": 0.5, "H's_rate_over_D's": 2.5}, "400 °C": {"prefactor_THz": 0.34, "log10_of_the_rate_per_second": {"r²SCAN": 5.1, "HSE06": 5.1, "DD-PBE0": 5.1, "HISS": 4.7, "HSE06, relaxed": 5.1}, "range_in_decades": 0.4, "H's_rate_over_D's": 2.2}}}, {"hop": "H₂ moves to another place", "saddles_on_the_way": 1, "at_the_highest": "a rearrangement on the way", "H_moves_Å": [4.06, 4.51], "film's_change": {"furthest_move": "O by 1.08 Å", "move_over_0.5_Å": "1 O, 1 Zn and 1 Ga", "bonds_broken": "1 Ga–O and 1 Zn–O", "bonds_made": "1 Ga–O"}, "saddle": {"its_unstable_mode_moves_most": "O", "hydrogen": [{"nearest_O_Å": 2.319, "its_metals": "Zn at 1.88 Å (3 O), Ga at 2.12 Å (5 O)", "other_H_Å": 0.76, "Bader_charge_e": -0.09}, {"nearest_O_Å": 2.013, "its_metals": "Zn at 1.93 Å (3 O), Ga at 2.10 Å (5 O)", "other_H_Å": 0.76, "Bader_charge_e": 0.08}], "moving_O's_metals": "Ga at 1.82 Å (4 O), Zn at 1.95 Å (5 O)", "atoms_within_3.5_Å_of_the_moving_O_xyz": "O 0.00 0.00 0.00; Ga -1.00 0.07 1.52; Zn 1.15 1.55 0.28; H -1.64 1.72 -0.20; H -1.15 2.12 -0.62; Zn -1.80 0.74 -1.80; Ga 0.91 -2.32 -1.05; O -0.60 1.89 1.97; O 0.54 -1.22 -2.46; O 2.25 0.95 -1.49; Ga 0.91 0.61 -2.70; O -0.72 -2.84 -0.31; O -2.65 -0.74 1.18; O 2.40 -2.25 0.08; O -0.61 -0.49 3.22; O -0.55 1.70 -2.80; O 0.32 3.40 -0.13; Zn -3.08 -1.56 -0.48", "imaginary_wavenumber_cm⁻¹": 99}, "end": {"hydrogen_is": "H₂", "hydrogen": [{"nearest_O_Å": 2.366, "its_metals": "Zn at 2.09 Å (3 O)", "other_H_Å": 0.757, "Bader_charge_e": 0.01}, {"nearest_O_Å": 2.215, "its_metals": "Zn at 2.04 Å (3 O)", "other_H_Å": 0.757, "Bader_charge_e": -0.02}]}, "end_over_the_start_eV": {"r²SCAN": 1.19, "HSE06": 1.26, "DD-PBE0": 1.3, "HISS": 1.33, "HSE06, relaxed": 1.26}, "barrier_eV": {"r²SCAN": 1.6, "HSE06": 1.62, "DD-PBE0": 1.64, "HISS": 1.69, "HSE06, relaxed": 1.61}, "barrier's_range_across_methods": {"eV": 0.09, "percent_of_their_mean": 5}, "zero-point_change_eV": 0.1, "rates": {"100 °C": {"prefactor_THz": 0.023, "log10_of_the_rate_per_second": {"r²SCAN": -11.2, "HSE06": -11.5, "DD-PBE0": -11.8, "HISS": -12.4, "HSE06, relaxed": -11.4}, "range_in_decades": 1.2, "H's_rate_over_D's": 0.6}, "250 °C": {"prefactor_THz": 0.037, "log10_of_the_rate_per_second": {"r²SCAN": -4.8, "HSE06": -5.0, "DD-PBE0": -5.2, "HISS": -5.7, "HSE06, relaxed": -5.0}, "range_in_decades": 0.8, "H's_rate_over_D's": 0.8}, "400 °C": {"prefactor_THz": 0.044, "log10_of_the_rate_per_second": {"r²SCAN": -1.3, "HSE06": -1.4, "DD-PBE0": -1.6, "HISS": -2.0, "HSE06, relaxed": -1.4}, "range_in_decades": 0.7, "H's_rate_over_D's": 0.9}}}]}], "note_on_the_runs": "A run of rough relaxations has up to four, with the time of all and the steps of the longest.", "run_times": ["rough r²SCAN relaxations of a search, in our DFT code, 9 runs (164 atoms): 122 to 1,015 s each on 4 vCPUs (AMD EPYC, Intel Xeon).", "rough r²SCAN bands, with their saddles and descents, in our DFT code, 26 runs (164 atoms): 162 to 4,626 s each on 4 vCPUs (AMD EPYC, Intel Xeon).", "r²SCAN saddle search and single point, in our DFT code, 3 runs (164 atoms): 421 to 828 s each on 8 vCPUs (Intel Xeon).", "single points in HSE06, DD-PBE0, HISS, with the search for lower states, in our DFT code, 6 runs (164 atoms): 39 to 60 s each on one H100.", "HSE06 saddle search and single point, in our DFT code, 3 runs (164 atoms): 25 to 39 s each on one H100.", "r²SCAN relaxation and single point, in our DFT code, 3 runs (164 atoms): 342 to 488 s each on 8 vCPUs (Intel Xeon).", "HSE06 relaxation and single point, in our DFT code, 3 runs (164 atoms): 21 to 41 s each on one H100.", "the whole cell's rough r²SCAN force constants, by finite differences, in our DFT code, 4 runs (164 atoms): 164 to 194 s each on one H100."]}